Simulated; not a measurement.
{"formula": "Cs3SnF7", "space_group": "P4/mbm", "property": "effective masses", "method": {"name": "r²SCAN without spin–orbit coupling or phonons, as the bare bands' conductivity masses, averaged over each edge's carriers at 300 K", "program": "The DFT code and BoltzTraP2 26.3.1", "known_error": "We have no test on bands as narrow as its holes', whose masses depend strongly on the functional, and whose real carriers often hop as small polarons, while in our tests the electrons' masses of 12 semiconductors were 8% off HSE06's."}, "notes": ["A carrier's mass is the harmonic mean over directions.", "The distance to the next band is the least at one k-point, among the states within 0.1 eV of the edge.", "Values are capped at 50 mₑ. A heavier mass is only rough, and the interpolation's noise can make it far too light.", "The remaining notes are on the crystal's structure and ground state.", "The gap of a halide in r²SCAN is typically 25 to 35% too narrow, by our tests."], "structure": {"cell": {"a": 8.522, "c": 6.406}, "sites": [["Cs", "2a", 0, 0, 0], ["Cs", "4h", 0.1916, 0.6916, 0.5], ["Sn", "2d", 0, 0.5, 0], ["F", "2b", 0, 0, 0.5], ["F", "4g", 0.1636, 0.6636, 0], ["F", "8k", 0.3864, 0.8864, 0.2218]], "relaxed_in": "r²SCAN", "starting_structure": "a guess, made by putting other elements into another crystal's structure, and relaxing or resizing it with learned potentials"}, "values": {"electron_mass_mₑ": 0.68, "electron_masses_by_direction_mₑ": {"in the ab plane": 0.68, "along c": 0.69}, "electron_density_of_states_mass_mₑ": 0.66, "effective_density_of_conduction_states_at_300_K_per_cm3": 1.4e+19, "conduction_bottom_at": "Γ", "distance_to_the_next_conduction_band_eV": 0.85, "hole_mass_mₑ": 3.7, "hole_masses_by_direction_mₑ": {"in the ab plane": 2.5, "along c": "over 50"}, "hole_density_of_states_mass_mₑ": 17, "effective_density_of_valence_states_at_300_K_per_cm3": 1.7e+21, "valence_top_at": "Γ", "distance_to_the_next_valence_band_eV": 0.0}, "ground_state": {"method": "r²SCAN", "program": "dft", "energy_above_hull_meV_per_atom": 4, "magnetic_order": "none"}, "notes_on_the_results": {"notes": ["Holes, whose edge lies at Γ: 2.51 mₑ in the ab plane and 60 along c, with a harmonic mean of 3.68. Their density-of-states mass, with all bands and valleys, is 16.9 mₑ. Two bands meet at the edge, to within 5 meV."]}, "run_times": {"this_property": ["r²SCAN single point with band energies, 5 runs (22 atoms, 24 k-points): from 7 s (bands at 24 k-points) to 53 s (bands at 320 k-points) on 16 vCPUs, summing to 2.3 min.", "BoltzTraP2, band interpolation and Boltzmann transport (22 atoms, 7 bands, 418 irreducible k-points): 4 s on 4 vCPUs (AMD EPYC).", "Together these used 37 vCPU-minutes."]}}